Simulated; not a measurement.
{"series": "C at the Σ11 (332)[1-10] symmetric tilt boundary of bcc metals", "what_changes": "the host", "about": "These values are gathered from the members' own records, and the series may have further members that aren't given here. A pair of members is compared in the methods that have both. The methods disagree on it if two put it in opposite orders, each by more than any stated margin, and it's otherwise too close to tell if one is within that margin. Signs are counted likewise. A percentage is null where the mean size is within the margin. Agreement between methods doesn't show that they're right.", "quantities": [{"quantity": "segregation energy, in eV: the guest's lowest form at the boundary less its lowest in the bulk, so negative where it's bound", "methods_and_checks": ["r²SCAN relaxations, from a learned potential's search, with the other methods as single points on those structures, scaled to their own lattices. They're at 0 K, with one guest in a small periodic cell. In our tests on 14 cases in metals, twice the area moved the lowest segregation energy by 0.04 eV on average (6% of the mean size, and at most 0.20 eV), and the change in the work of separation by 0.05 eV on average (5% of the mean size, and at most 0.39 eV). Harder searches on other potentials found a form over 0.05 eV lower, in the bulk or at the boundary, in none of 40 random cases, and on the faces in 1 of 40. This sort missed its lab check, of segregation energies in metals. Differences between guests' enthalpies in one metal were off by 0.43 eV, or 139% of their measured size. The median of three of our higher-energy boundaries stood for a polycrystal. Ours is the lowest site's energy at 0 K, while a measurement is made hot, and averages over many sites."], "members": [{"member": "Mo", "r²SCAN": -2.14, "PBEsol": -2.15, "RPBE": -1.98}, {"member": "W", "r²SCAN": -2.8, "PBEsol": -2.77, "RPBE": -2.59}], "agreement": {"margin": 0.05, "all methods": {"on_each_member's_sign": {"agree": 2, "disagree": 0}, "on_each_pair's_order": {"agree": 1, "disagree": 0}}, "PBEsol against r²SCAN": {"on_each_member's_sign": {"agree": 2, "disagree": 0}, "on_each_pair's_order": {"agree": 1, "disagree": 0}, "mean_difference": 0.01, "mean_absolute_difference_as_percent_of_the_mean_size": 0.8, "mean_absolute_difference_in_changes_between_members_as_percent_of_their_mean_size": 6.1}, "RPBE against r²SCAN": {"on_each_member's_sign": {"agree": 2, "disagree": 0}, "on_each_pair's_order": {"agree": 1, "disagree": 0}, "mean_difference": 0.185, "mean_absolute_difference_as_percent_of_the_mean_size": 7.5, "mean_absolute_difference_in_changes_between_members_as_percent_of_their_mean_size": 7.6}}}, {"quantity": "change in the ideal work of separation, in eV for each guest, when the boundary is parted into two free faces, with the guest in its lowest form on or just under either face", "methods_and_checks": ["r²SCAN relaxations, from a learned potential's search, with the other methods as single points on those structures, scaled to their own lattices. They're at 0 K, with one guest in a small periodic cell. In our tests on 14 cases in metals, twice the area moved the lowest segregation energy by 0.04 eV on average (6% of the mean size, and at most 0.20 eV), and the change in the work of separation by 0.05 eV on average (5% of the mean size, and at most 0.39 eV). Harder searches on other potentials found a form over 0.05 eV lower, in the bulk or at the boundary, in none of 40 random cases, and on the faces in 1 of 40. This sort passed its lab check, of the sign of a guest's effect on cohesion in metals. Most of those measurements are loose, and the size of the change is unchecked."], "members": [{"member": "Mo", "r²SCAN": 0.69, "PBEsol": 0.79, "RPBE": 0.59}, {"member": "W", "r²SCAN": 0.69, "PBEsol": 0.8, "RPBE": 0.62}], "agreement": {"margin": 0.05, "all methods": {"on_each_member's_sign": {"agree": 2, "disagree": 0}, "on_each_pair's_order": {"agree": 0, "disagree": 0, "too_close_to_tell": 1}}, "PBEsol against r²SCAN": {"on_each_member's_sign": {"agree": 2, "disagree": 0}, "on_each_pair's_order": {"agree": 0, "disagree": 0, "too_close_to_tell": 1}, "mean_difference": 0.105, "mean_absolute_difference_as_percent_of_the_mean_size": 15.2, "mean_absolute_difference_in_changes_between_members_as_percent_of_their_mean_size": null}, "RPBE against r²SCAN": {"on_each_member's_sign": {"agree": 2, "disagree": 0}, "on_each_pair's_order": {"agree": 0, "disagree": 0, "too_close_to_tell": 1}, "mean_difference": -0.085, "mean_absolute_difference_as_percent_of_the_mean_size": 12.3, "mean_absolute_difference_in_changes_between_members_as_percent_of_their_mean_size": null}}}]}